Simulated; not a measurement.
{"series": "Adsorption of O on bixbyite Y₂O₃(111)", "what_changes": "how the surface is ended", "about": "These values are gathered from the members' own records, and the series may have further members that aren't given here. A pair of members is compared in the methods that have both. The methods disagree on it if two put it in opposite orders, each by more than any stated margin, and it's otherwise too close to tell if one is within that margin. Signs are counted likewise. A percentage is null where the mean size is within the margin. Agreement between methods doesn't show that they're right.", "quantities": [{"quantity": "adsorption energy, in eV", "methods_and_checks": ["Plane-wave PAW DFT, with one adsorbate in a periodic slab's cell. A learned potential proposed the poses, r²SCAN+rVV10 relaxed the best, and the other functionals took its lowest structure, which they relaxed again on metals and left as it was elsewhere, so another form may be lower in them. Each value is for the lowest structure found in which the adsorbate stays whole, counted from the clean slab and the free adsorbate, and is negative for binding. A member that reacted in every start, or in effect in its lowest structure, is missing. Reactions weren't searched for and no barrier was calculated, so a member with no remark on a lower product may be only metastable too. Members can also differ in their cell, as each one's coverage shows, and unlike surfaces in their slab's thickness and in how fully they're ended."], "members": [{"member": "bare bixbyite Y₂O₃(111)", "note": "0.5 per nm²; O bonded to the surface's Y at 2.33 Å; its class is unchecked against measurements", "r²SCAN+rVV10": -2.98, "rev-vdW-DF2": -3.25, "RPBE-D3": -2.77, "HSE06-D3": -2.8, "ωB97M-V": -2.83}, {"member": "fluorinated bixbyite Y₂O₃(111), with 3.1 bridging F per nm²", "note": "0.5 per nm²; O bonded to the surface's Y at 2.30 Å; its class is unchecked against measurements", "r²SCAN+rVV10": -2.99, "rev-vdW-DF2": -3.25, "RPBE-D3": -2.75, "HSE06-D3": -2.79, "ωB97M-V": -2.86}, {"member": "fluorinated bixbyite Y₂O₃(111), with 9.3 F per nm²", "note": "0.5 per nm²; O bonded to the surface's Y at 2.32 Å; its class is unchecked against measurements", "r²SCAN+rVV10": -2.46, "rev-vdW-DF2": -2.72, "RPBE-D3": -2.23, "HSE06-D3": -2.23, "ωB97M-V": -2.36}, {"member": "hydroxylated bixbyite Y₂O₃(111), with 3.1 bridging OH per nm²", "note": "0.5 per nm²; O bonded to the surface's Y at 2.29 Å, with 1 Y–O bond of the slab opened, reaching below the outermost atoms; its class is unchecked against measurements", "r²SCAN+rVV10": -3.02, "rev-vdW-DF2": -3.28, "RPBE-D3": -2.81, "HSE06-D3": -2.84, "ωB97M-V": -2.89}], "agreement": {"margin": 0.05, "all methods": {"on_each_member's_sign": {"agree": 4, "disagree": 0}, "on_each_pair's_order": {"agree": 3, "disagree": 0, "too_close_to_tell": 3}}, "rev-vdW-DF2 against r²SCAN+rVV10": {"on_each_member's_sign": {"agree": 4, "disagree": 0}, "on_each_pair's_order": {"agree": 3, "disagree": 0, "too_close_to_tell": 3}, "mean_difference": -0.262, "mean_absolute_difference_as_percent_of_the_mean_size": 9.2, "mean_absolute_difference_in_changes_between_members_as_percent_of_their_mean_size": 1.8}, "RPBE-D3 against r²SCAN+rVV10": {"on_each_member's_sign": {"agree": 4, "disagree": 0}, "on_each_pair's_order": {"agree": 3, "disagree": 0, "too_close_to_tell": 3}, "mean_difference": 0.223, "mean_absolute_difference_as_percent_of_the_mean_size": 7.8, "mean_absolute_difference_in_changes_between_members_as_percent_of_their_mean_size": 6.5}, "HSE06-D3 against r²SCAN+rVV10": {"on_each_member's_sign": {"agree": 4, "disagree": 0}, "on_each_pair's_order": {"agree": 3, "disagree": 0, "too_close_to_tell": 3}, "mean_difference": 0.198, "mean_absolute_difference_as_percent_of_the_mean_size": 6.9, "mean_absolute_difference_in_changes_between_members_as_percent_of_their_mean_size": 10.1}, "ωB97M-V against r²SCAN+rVV10": {"on_each_member's_sign": {"agree": 4, "disagree": 0}, "on_each_pair's_order": {"agree": 3, "disagree": 0, "too_close_to_tell": 3}, "mean_difference": 0.128, "mean_absolute_difference_as_percent_of_the_mean_size": 4.5, "mean_absolute_difference_in_changes_between_members_as_percent_of_their_mean_size": 8.9}}}]}